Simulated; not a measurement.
{"formula": "Li2RhSi2", "space_group": "R-3m", "property": "orbital make-up of the electronic states", "method": {"name": "r²SCAN, with Löwdin's projections of the states", "program": "our DFT code", "known_error": "In our tests on 61 crystals, our DFT code and VASP agreed within 0.05 eV on a centre and 1 point on a share nine times in ten, but another choice of orbitals often changes a share by 10 to 60% of itself, and typically moves a centre by 0.1 eV, or by 0.3 for an early metal's d and 0.7 for a metal's p."}, "notes": ["Our DFT code projects the states on free atoms' orbitals, made orthogonal by Löwdin's method, and our own script averages over energy, so counts and shares are approximate.", "A shell's centre is the mean energy of the middle 80% of its filled states, over all its element's atoms, and its marks are the means around their 10% and 90% points. Its count includes its share of the bonds, so a formally empty shell has one too.", "Energies are from the Fermi level, and states are counted down to −12 eV, or −17 for Si 3p. A shell may have gaps between its marks, so its centre is a mean and needn't be a level. Weight in a distant band can pull a mark far out, and the centre too.", "Densities of states are of both spins, and are converged to about 5%, except beside narrow peaks and in dips. Those at the Fermi level are averaged over about 0.1 eV, so beside a steep edge they take in its tail.", "The rest of the states lies in shells that aren't named, such as most elements' outer s, or in no orbital, as between the atoms. Most metals' empty p shells aren't projected on, so their neighbours' counts and shares take in part of that weight."], "values": {"filled_shells": {"Rh 4d": {"electrons_per_atom": 8.5, "centre_eV": -3.27, "lower_mark_eV": -5.6, "upper_mark_eV": -1.5}, "Si 3p": {"electrons_per_atom": 3.0, "centre_eV": -3.79, "lower_mark_eV": -7.4, "upper_mark_eV": -0.8}}, "states_at_the_fermi_level_per_eV_per_atom": 0.23, "mean_states_per_eV_per_atom_in_ranges_from_the_fermi_level": {"−1.5 to 0 eV": 0.3, "−0.3 to 0 eV": 0.24, "0 to 0.3 eV": 0.21, "0 to 1.5 eV": 0.12}, "shares_at_the_fermi_level_percent": {"Si 3p": 60, "Rh 4d": 22, "the rest": 18}, "states_at_the_fermi_level_per_eV_per_atom_of_its_element": {"Rh 4d": 0.24, "Si 3p": 0.34}}, "structure": {"cell": {"a": 4.05, "c": 13.099}, "sites": [["Li", "6c", 0, 0, 0.1979], ["Rh", "3a", 0, 0, 0], ["Si", "6c", 0, 0, 0.3992]], "relaxed_in": "r²SCAN", "starting_structure": "a guess, made by putting other elements into another crystal's structure, and relaxing or resizing it with learned potentials"}, "ground_state": {"method": "r²SCAN", "program": "our DFT code", "energy_above_hull_meV_per_atom": 18, "magnetic_order": "none"}, "notes_on_the_results": {"notes": ["Within 1.5 eV of the Fermi level the density of states, per eV and atom and averaged over about 0.1 eV, is highest (0.38) at −1.20 eV. Within 1.5 eV of the Fermi level it is lowest (0.056) at +1.35 eV."]}, "run_times": {"this_property": ["Our DFT code, r²SCAN single point with density of states (5 atoms, 11×11×11 k-mesh, 19×19×19 k-mesh for the density of states): 6 s on 16 vCPUs (Intel Xeon)."]}}